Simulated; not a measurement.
{"property": "how strain changes a point defect's energies", "host": "zircon-type HfSiO4", "formula": "HfSiO4", "defect": "B on a site of Si paired with Si on a site of Hf", "symbol": "B_Si–Si_Hf", "method": "Plane-wave PAW DFT, in a supercell of 180 sites with one k-point away from Γ, Gaussian smearing of 0.01 eV and no symmetry, at 0 K and without vibrations, dispersion or spin–orbit coupling. Each charge starts from its own lowest site, structure and spin, which a search of many sites, rebonded shapes and random moves had found in r²SCAN and HSE06, without strain and with an older build. HSE06 relaxed the atoms to 0.005 eV/Å without strain, and to 0.01 at each strain of the series. DD-r²SCAN and r²SCAN each moved the atoms again, without strain. Each method has its own lattice and elastic constants, and its cutoff's middle is 510 eV in HSE06, 570 eV in DD-r²SCAN and 570 eV in r²SCAN. DD-r²SCAN is a dielectric-dependent global hybrid on r²SCAN, whose 26.9% of exact exchange is the inverse of r²SCAN's optical permittivity. Each relaxed cell was searched for lower electronic states, with an open shell's net spin held. A strained one starts from the unstrained structure and magnetic order, so another form may come lower under strain. Dipoles come from the stress less the perfect supercell's, averaged over the defect's own symmetry. Charged formation energies have Kumagai and Oba's correction, with r²SCAN's static permittivity and its slope in the strain. Their dipoles take the band edge's own slope, in place of the program's estimated offset.", "known_error": "Against measurements, and as a share of their mean size, HSE06 missed the volumes of 12 dopants in Si, Ge, GaAs and diamond by 20% on average, the pressure shifts of 16 levels in Si, Ge, GaAs and InP by 19%, and the traceless dipoles of 6 defects in Si and diamond by 26%, with every clear sign right. Most of those levels' shifts are largely the band's own. No other host was checked, and so no oxide or nitride.", "definitions": "Strain and stress are positive in tension. The conventional cell's a lies along x and its b in the plane of x and y, and tensors are listed as xx, yy, zz, yz, xz and xy. The elastic dipole is minus the formation energy's slope in the strain, with the atoms' chemical potentials fixed. The relaxation volume is that energy's slope in the pressure, where 1 Å³ is 6.24 meV/GPa. It's the crystal's change of volume at a fixed number of sites. An atom's listed neighbours are only its nearest, and may leave out bonds that are over about a tenth longer. A charged defect's values depend on where its electrons go, and have the Fermi level tied to the valence band's top unless they name the conduction band. Where a strain splits either edge, dipoles and slopes take its mean, while the series takes the highest valence state and the lowest conduction one. Under biaxial strain the crystal is a film on the named plane with a free face, and under uniaxial stress a bar along the named direction with free sides, both by linear elasticity. Slopes are for the printed orientation under each equivalent plane or direction. The series takes at each sign the one that lowers the energy most, as if the defect could turn. Each charge is oriented and turned by itself, so the difference of two charges' printed slopes needn't be a level's. The values hold only for the printed form and its copies under the host's symmetry. Any form on an unlike site or along an unlike bond wasn't strained, though it can lie close in energy and have slopes of the other sign.", "notes": ["At the charge -3: In the search this pair lay above its separated parts at every Fermi level, so it isn't bound, and would last only while they can't move.", "By the search it can also take the charge 0 and +2, at which it wasn't strained.", "All the methods share a supercell and k-point that needn't have the host's symmetry. Where an unpaired electron has nearly equal orbitals to choose from, that can pick one or turn the dipole."], "host_crystal": {"space_group": "I4_1/amd", "a_b_c_Å": {"HSE06": [6.591, 6.591, 5.958], "DD-r²SCAN": [6.552, 6.552, 5.937], "r²SCAN": [6.581, 6.581, 5.971]}, "volume_per_atom_Å3": {"HSE06": 10.78, "DD-r²SCAN": 10.62, "r²SCAN": 10.78}, "bulk_modulus_GPa": {"HSE06": 231, "DD-r²SCAN": 248, "r²SCAN": 235}, "elastic_constants_in_HSE06_GPa": {"C11": 438, "C12": 66, "C13": 155, "C33": 507, "C44": 116, "C66": 53}, "band_gap_eV": {"HSE06": 7.24, "DD-r²SCAN": 8.67, "r²SCAN": 5.99}, "gap_under_pressure_meV_per_GPa": {"HSE06": 24.6, "DD-r²SCAN": 24.3, "r²SCAN": 24.8}, "dipole_to_add_per_unit_charge_for_the_conduction_band_in_HSE06_eV": [5.8, 5.8, 5.3, 0.0, 0.0, 0.0]}, "states": [{"charge": -1, "net_spin_μB": 0, "structure_in_HSE06": {"point_group_within_0.1_Å": "m", "in_words": "One B has 4 O at 1.45 to 1.56 Å, and lies 0.17 Å from a site of Si, which in the perfect crystal has 4 neighbours at a mean 1.62 Å. One Si has 5 O at 1.68 to 1.91 Å, and lies 0.83 Å from a site of Hf, which in the perfect crystal has 8 neighbours at a mean 2.19 Å. The host's other largest moves are O by 0.36 Å and O by 0.36 Å.", "nearest_atoms_Å": ["Si -0.12 0.00 -1.18", "B 0.12 0.00 1.18", "O 0.13 -1.14 2.08", "O 0.14 1.13 2.08", "O 1.14 0.00 0.06", "O -1.09 0.00 0.20", "O 0.05 -1.74 -1.46", "O 0.06 1.74 -1.46", "O -1.74 0.00 -2.20"]}, "Bader_charges_and_volumes_in_HSE06": "B +2.42 e and 1.3 Å³; Si +3.29 e and 3.2 Å³; the perfect host's Hf +2.85 e and 9.4 Å³; the perfect host's O -1.54 e and 13.1 Å³; the perfect host's Si +3.30 e and 2.8 Å³", "elastic_dipole_eV": {"HSE06": [-17.0, -28.3, -10.5, 0.0, -5.6, 0.0], "DD-r²SCAN": [-19.7, -30.5, -12.0, 0.0, -5.6, 0.0], "r²SCAN": [-19.0, -28.7, -11.4, 0.0, -5.0, 0.0]}, "relaxation_volume_Å3": {"HSE06": -13.9, "DD-r²SCAN": -14.2, "r²SCAN": -14.3}, "relaxation_volume_with_the_Fermi_level_at_the_conduction_band_Å3": {"HSE06": -17.8, "DD-r²SCAN": -18.1, "r²SCAN": -18.3}, "slopes_of_the_formation_energy": {"meV_per_%_of_biaxial_strain": {"(0 0 1)": {"HSE06": 389, "DD-r²SCAN": 429, "r²SCAN": 406}}, "meV_per_%_of_strain_under_uniaxial_stress": {"[1 0 0]": {"HSE06": 126, "DD-r²SCAN": 147, "r²SCAN": 142}, "[0 1 0]": {"HSE06": 244, "DD-r²SCAN": 260, "r²SCAN": 243}}}}, {"charge": -2, "net_spin_μB": 1, "structure_in_HSE06": {"point_group_within_0.04_Å": "m", "in_words": "One B has 4 O at 1.46 to 1.54 Å, and lies on a site of Si, which in the perfect crystal has 4 neighbours at a mean 1.62 Å. One Si has 3 O at 1.74 to 1.79 Å, and lies 0.73 Å from a site of Hf, which in the perfect crystal has 8 neighbours at a mean 2.19 Å. The largest moments, in μB, are 0.56 on Si.", "nearest_atoms_Å": ["Si -0.09 0.00 -1.19", "B 0.09 0.00 1.19", "O 1.23 0.00 2.09", "O -1.04 0.00 2.12", "O 0.05 1.12 0.14", "O 0.05 -1.11 0.14", "O -1.86 0.00 -1.40"]}, "Bader_charges_and_volumes_in_HSE06": "B +2.41 e and 1.3 Å³; Si +2.49 e and 7.2 Å³", "elastic_dipole_eV": {"HSE06": [-7.8, 0.8, -2.5, 0.0, 0.7, 0.0], "DD-r²SCAN": [-8.7, 0.2, -3.2, 0.0, 0.8, 0.0], "r²SCAN": [-8.6, -0.1, -3.1, 0.0, 0.7, 0.0]}, "relaxation_volume_Å3": {"HSE06": -2.3, "DD-r²SCAN": -2.6, "r²SCAN": -2.8}, "relaxation_volume_with_the_Fermi_level_at_the_conduction_band_Å3": {"HSE06": -10.2, "DD-r²SCAN": -10.4, "r²SCAN": -10.7}, "slopes_of_the_formation_energy": {"meV_per_%_of_biaxial_strain": {"(0 0 1)": {"HSE06": 55, "DD-r²SCAN": 66, "r²SCAN": 68}}, "meV_per_%_of_strain_under_uniaxial_stress": {"[1 0 0]": {"HSE06": 71, "DD-r²SCAN": 78, "r²SCAN": 77}, "[0 1 0]": {"HSE06": -19, "DD-r²SCAN": -15, "r²SCAN": -12}}}}, {"charge": -3, "net_spin_μB": 0, "structure_in_HSE06": {"point_group_within_0.1_Å": "1", "in_words": "One B has 4 O at 1.49 to 1.51 Å, and lies on a site of Si, which in the perfect crystal has 4 neighbours at a mean 1.62 Å. One Si has 1 O at 1.81 Å and 2 O at 2.02 to 2.07 Å, and lies 0.53 Å from a site of Hf, which in the perfect crystal has 8 neighbours at a mean 2.19 Å.", "nearest_atoms_Å": ["Si 1.46 0.10 -0.65", "B -1.46 -0.10 0.65", "O -1.45 1.02 1.64", "O -2.58 -0.14 -0.32", "O -1.40 -1.26 1.61", "O -0.32 -0.01 -0.34", "O 1.72 2.03 -1.19", "O 1.79 1.09 1.13"]}, "Bader_charges_and_volumes_in_HSE06": "B +2.42 e and 1.3 Å³; Si +1.73 e and 10.6 Å³", "elastic_dipole_eV": {"HSE06": [8.9, 9.1, 8.4, 1.9, 1.4, -2.1], "DD-r²SCAN": [9.3, 9.4, 8.6, 2.5, 1.7, -2.8], "r²SCAN": [9.1, 9.0, 8.5, 2.1, 1.5, -2.4]}, "relaxation_volume_Å3": {"HSE06": 6.2, "DD-r²SCAN": 5.9, "r²SCAN": 6.1}, "relaxation_volume_with_the_Fermi_level_at_the_conduction_band_Å3": {"HSE06": -5.7, "DD-r²SCAN": -5.7, "r²SCAN": -5.9}, "slopes_of_the_formation_energy": {"meV_per_%_of_biaxial_strain": {"(0 0 1)": {"HSE06": -129, "DD-r²SCAN": -135, "r²SCAN": -128}}, "meV_per_%_of_strain_under_uniaxial_stress": {"[1 0 0]": {"HSE06": -60, "DD-r²SCAN": -63, "r²SCAN": -61}, "[0 1 0]": {"HSE06": -63, "DD-r²SCAN": -64, "r²SCAN": -60}}}}], "levels": [{"transition": "(-1/-2)", "above_the_valence_band_eV": {"HSE06": 5.79, "DD-r²SCAN": 6.72, "r²SCAN": 4.95}, "growth_of_its_distance_from_the_valence_band_meV_per_GPa": {"HSE06": 72, "DD-r²SCAN": 73, "r²SCAN": 72}, "growth_of_its_distance_from_the_conduction_band_meV_per_GPa": {"HSE06": -48, "DD-r²SCAN": -48, "r²SCAN": -47}}, {"transition": "(-2/-3)", "notes": ["These charges' lowest forms are different centres, on unlike sites, along unlike axes or with their parts exchanged. So this level and its shifts hold only if the defect can move from one to the other."], "above_the_valence_band_eV": {"HSE06": 6.17, "DD-r²SCAN": 7.34, "r²SCAN": 5.49}, "growth_of_its_distance_from_the_valence_band_meV_per_GPa": {"HSE06": 53, "DD-r²SCAN": 53, "r²SCAN": 55}, "growth_of_its_distance_from_the_conduction_band_meV_per_GPa": {"HSE06": -28, "DD-r²SCAN": -29, "r²SCAN": -30}}], "agreement_of_the_methods": "Each of the defect's volumes and slopes has 3 methods. Of the 19 that aren't close to zero, they agree on every sign, and their range is a median 5% of the largest size. They agree on the order of the charges' volumes.", "series_in_HSE06": {"hydrostatic_pressure": {"volume_change_%": [-1.5, 0.0, 1.5], "pressure_GPa": [3.61, 0.0, -3.33], "band_gap_eV": [7.323, 7.238, 7.152], "charge_-1": {"change_in_formation_energy_meV": [-334, 0, 278], "mean_distance_from_B_to_its_4_nearest_O_Å": [1.487, 1.493, 1.499], "mean_distance_from_Si_to_its_4_nearest_O_Å": [1.751, 1.748, 1.746]}, "charge_-2": {"change_in_formation_energy_meV": [-78, 0, 25], "mean_distance_from_B_to_its_4_nearest_O_Å": [1.491, 1.497, 1.503], "mean_distance_from_Si_to_its_3_nearest_O_Å": [1.777, 1.758, 1.745]}, "charge_-3": {"change_in_formation_energy_meV": [116, 0, -148], "mean_distance_from_B_to_its_4_nearest_O_Å": [1.494, 1.499, 1.505], "mean_distance_from_Si_to_its_2_nearest_O_Å": [1.903, 1.916, 1.933]}, "(-1/-2)_above_the_valence_band_eV": [6.042, 5.786, 5.533], "(-2/-3)_between_different_centres_above_the_valence_band_eV": [6.361, 6.166, 5.993]}, "biaxial_strain_on_(0 0 1)": {"strain_%": [-2.0, -1.0, 0.0, 1.0, 2.0], "stress_GPa": [-9.11, -4.33, 0.0, 3.88, 7.31], "volume_change_per_unit_strain": 1.39, "band_gap_eV": [7.374, 7.32, 7.238, 7.15, 7.062], "rise_of_the_valence_top_beyond_its_mean_slope_meV": [-2, 1, 0, 5, 11], "charge_-1": {"change_in_formation_energy_meV": [-980, -438, 0, 349, 616], "mean_distance_from_B_to_its_4_nearest_O_Å": [1.485, 1.489, 1.493, 1.496, 1.498], "mean_distance_from_Si_to_its_4_nearest_O_Å": [1.761, 1.75, 1.748, 1.748, 1.746]}, "charge_-2": {"change_in_formation_energy_meV": [-264, -96, 0, 12, -42], "mean_distance_from_B_to_its_4_nearest_O_Å": [1.489, 1.494, 1.497, 1.5, 1.502], "mean_distance_from_Si_to_its_3_nearest_O_Å": [1.826, 1.786, 1.758, 1.743, 1.732]}, "charge_-3": {"change_in_formation_energy_meV": [166, 100, 0, -160, -364], "mean_distance_from_B_to_its_4_nearest_O_Å": [1.491, 1.496, 1.499, 1.502, 1.505], "mean_distance_from_Si_to_its_2_nearest_O_Å": [1.883, 1.899, 1.916, 1.935, 1.959]}, "(-1/-2)_above_the_valence_band_eV": [6.502, 6.127, 5.786, 5.449, 5.128], "(-2/-3)_between_different_centres_above_the_valence_band_eV": [6.596, 6.363, 6.166, 5.994, 5.844]}, "uniaxial_stress_along_[1 0 0]_unless_another_is_named": {"strain_%": [-1.0, 0.0, 1.0], "stress_GPa": [-4.05, 0.0, 3.74], "volume_change_per_unit_strain": 0.66, "band_gap_eV": [7.277, 7.238, 7.197], "charge_-1": {"direction": ["[0 1 0]", null, "[1 0 0]"], "change_in_formation_energy_meV": [-260, 0, 101], "mean_distance_from_B_to_its_4_nearest_O_Å": [1.491, 1.493, 1.494], "mean_distance_from_Si_to_its_4_nearest_O_Å": [1.744, 1.748, 1.744]}, "charge_-2": {"direction": ["[1 0 0]", null, "[0 1 0]"], "change_in_formation_energy_meV": [-94, 0, -34], "mean_distance_from_B_to_its_4_nearest_O_Å": [1.495, 1.497, 1.498], "mean_distance_from_Si_to_its_3_nearest_O_Å": [1.786, 1.758, 1.755]}, "charge_-3": {"direction": ["[1 0 0]", null, "[0 1 0]"], "change_in_formation_energy_meV": [46, 0, -79], "mean_distance_from_B_to_its_4_nearest_O_Å": [1.498, 1.499, 1.501], "mean_distance_from_Si_to_its_2_nearest_O_Å": [1.917, 1.916, 1.936]}, "(-1/-2)_above_the_valence_band_eV": [5.952, 5.786, 5.65], "(-2/-3)_between_different_centres_above_the_valence_band_eV": [6.306, 6.166, 6.122]}}, "run_times": ["HSE06 relaxation and search for lower states of the perfect supercell, in the DFT code (180 atoms): 38 s on one H200.", "HSE06 relaxation and search for lower states, in the DFT code, 3 runs (180 atoms): 37 to 49 s each on one H100.", "HSE06 relaxations and searches for lower states under strain of the perfect supercell, in the DFT code, 4 runs (180 atoms): 69 to 143 s each on one H200.", "HSE06 relaxations and searches for lower states under strain, in the DFT code, 3 runs (180 atoms): 270 to 307 s each on one H100.", "DD-r²SCAN relaxation and search for lower states of the perfect supercell, in the DFT code (180 atoms): 55 s on one H200.", "DD-r²SCAN relaxation and search for lower states, in the DFT code, 3 runs (180 atoms): 54 to 71 s each on one H100.", "r²SCAN relaxation and search for lower states of the perfect supercell, in the DFT code (180 atoms): 201 s on 16 vCPUs (AMD EPYC).", "r²SCAN relaxation and search for lower states, in the DFT code, 3 runs (180 atoms): 241 to 501 s each on 16 vCPUs (AMD EPYC 9755, Intel Xeon 6975P-C)."]}